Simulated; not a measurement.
{"material": "R-3 BaSnF₆(01-12) on P2₁2₁2₁ ZnO₂H₂(001)", "family": "junctions of semiconductors and insulators", "design": {"substrate": "ZnO2H2", "film": "BaSnF6", "fit": 1}, "method": "One abrupt interface between two stoichiometric slabs in vacuum, at 0 K, with the film strained to the substrate. Indices are on the axes of each space group's standard setting. Each crystal was relaxed beforehand in r²SCAN+rVV10 in VASP. The learned potential PET-MAD ranked its faces and endings, and with D3 chose the arrangement, and but for magnetic metals and some other magnets set the film's thinning and inner displacements and each slab's far face, which DFT holds as they are. r²SCAN+rVV10 in our DFT code (PAW, 480 eV, dipole correction) relaxed up to 6 Å on each side of the interface, and the same atoms of each slab alone, for up to three pairs of endings. The values are those of the pair with the highest work of separation less the cost of its two cuts, which is the potential's less what the bare slabs gain in DFT. Band edges are those of the unstrained bulk crystals in HSE06, plus any spin–orbit shift from r²SCAN in VASP, lined up by the atoms' potentials in each slab's middle, and followed to the interface along any field there.", "check_against_measurements": {"summary": "The valence offsets were compared with published measurements on 103 pairs, whatever face was measured, and the conduction offsets on 40, many of them derived from measured gaps. They were 0.91 and 0.93 eV off (root mean square). Half of the valence offsets were within 0.38 eV, but 19 missed by over 1 eV, and the worst by 3.9 eV. Sorted afterwards, those with a face that is said to be made neutral by a partly filled plane, or with a warning of a field, did no better than predicting no change, and those with a gap of over 6 eV were about 1.2 eV off. The work and the dipole are unchecked. About a fifth of the library was added after this comparison: most of its magnets, ordered alloys and semimetals, every crystal of over 24 atoms, and those with Pr, Nd or a noble gas.", "properties": {"valence offset": {"bar": "missed, with a mean error in a change of 0.92 eV, against a bar of 0.35 and 1.76 for predicting no change", "least_change_taken_as_resolved": "0.95 eV"}, "conduction offset": {"bar": "missed, with a mean error in a change of 0.70 eV, against a bar of 0.35 and 1.42 for predicting no change", "least_change_taken_as_resolved": "0.95 eV"}}}, "warnings": ["Nothing tests how far the two crystals would react in time, or whether this interface could be grown. Other faces, endings or oxygen contents can give very different values."], "caution": "Some of these results are doubtful; see the notes after them.", "substrate": {"formula": "ZnO2H2", "space_group": "P2_12_12_1", "lattice_lengths_A": [4.765, 5.058, 8.44], "face": "(001)", "cells_in_the_ending": 1, "outer_planes_before_relaxing": "O, ZnH at 0.5 Å, H at 0.7 Å, O at 1.2 Å", "on_the_relaxed_bare_face": "each element's outermost atom lies at a depth of 0.0 Å for O, 0.3 Å for H and 0.8 Å for Zn", "hse06_gap_eV": 4.92, "r2scan_rvv10_gap_without_spin_orbit_coupling_eV": 3.35, "spin_orbit_coupling_included": true, "bare_ionisation_energy_eV": 8.45, "bare_electron_affinity_eV": 3.53}, "film": {"formula": "BaSnF6", "space_group": "R-3", "lattice_lengths_A": [7.32, 7.32, 7.318], "face": "(01-12)", "cells_in_the_ending": 1, "outer_planes_before_relaxing": "F, F at 0.9 Å, F at 1.3 Å, BaSn at 1.8 Å", "on_the_relaxed_bare_face": "each element's outermost atom lies at a depth of 0.0 Å for F, 1.6 Å for Sn and 1.9 Å for Ba", "note": "The lattice lengths are the unstrained crystal's, and the bare levels the strained film's.", "hse06_gap_eV": 7.75, "r2scan_rvv10_gap_without_spin_orbit_coupling_eV": 6.27, "spin_orbit_coupling_included": true, "bare_ionisation_energy_eV": 11.08, "bare_electron_affinity_eV": 3.33}, "fit": "2 cells of BaSnF₆(01-12) on 3 of ZnO₂H₂(001), with [01-1-1] along [010], in 72.3 Å² and 246 atoms; the film is strained by +3.7% and −2.4% in the plane and −0.8% along its normal", "values": {"valence_offset_eV": -2.8, "conduction_offset_eV": 0.03, "work_of_separation_J_per_m2": 0.71, "shortest_distance_across_A": 1.89, "interface_dipole_eV": -0.17, "alignment": "between types I and II, as the two conduction edges are nearly level"}, "standard_errors": {}, "definitions": {"valence_offset_eV": "The film's valence edge less the substrate's.", "conduction_offset_eV": "The film's conduction edge less the substrate's.", "work_of_separation_J_per_m2": "The energy to part the interface into two relaxed slabs, with the film still strained.", "shortest_distance_across_A": "The shortest distance between an atom of the substrate and one of the film.", "interface_dipole_eV": "How far joining raises the film's levels against the substrate's, from where a common vacuum level puts them."}, "search": ["the learned potential PET-MAD, with D3's dispersion, relaxed 32 placings, and has a work of separation of 0.73 J/m² for this one", "ZnO₂H₂ ends, before relaxing and in one cell of its face, in O, ZnH at 0.5 Å, H at 0.7 Å, O at 1.2 Å", "BaSnF₆ ends, before relaxing and in one cell of its face, in F, F at 0.9 Å, F at 1.3 Å, BaSn at 1.8 Å"], "other_endings": [], "bonding": "shortest distance across 1.89 Å (F–H, the film's atom first); contacts within 1.17 times their covalent radii and 0.7 Å of both atoms' shortest: F–Zn 1.4 per nm² at 2.05 Å, Ba–O 2.8 per nm² at 2.64–2.65 Å", "structure": {"cell_A": [[0.0, 5.058, 0.0], [-14.296, 0.0, 0.0], [0.0, 0.0, 53.76]], "symbols": "O Zn H H O O H H Zn O O Zn H H O O H H Zn O O Zn H H O O H H Zn O O Zn H H O O H H Zn O O Zn H H O O H H Zn O O Zn H H O O H H Zn O O Zn H H O O H H Zn O O Zn H H O O H H Zn O O Zn H H O O H H Zn O O Zn H H O O H H Zn O O Zn H H O O H H Zn O O Zn H H O O H H Zn O O Zn H H O O H H Zn O O Zn H H O O H H Zn O O Zn H H O O H H Zn O F F F Ba Sn F F F F F F Ba Sn F F F F F F Ba Sn F F F F F F Ba Sn F F F F F F Ba Sn F F F F F F Ba Sn F F F F F F Ba Sn F F F F F F Ba Sn F F F F F F Ba Sn F F F F F F Ba Sn F F F F F F Ba Sn F F F F F F Ba Sn F F F", "substrate_atoms": 150, "positions_from_the_learned_potential_A": [[-5.42, 2.11, 6.73], [-6.4, 0.79, 7.54], [-5.9, 3.34, 7.41], [-9.27, 2.0, 7.05], [-6.28, 4.07, 8.05], [-7.92, 1.56, 8.46], [-4.94, 4.26, 9.05], [-8.35, 0.88, 9.02], [-7.51, 3.24, 9.34], [-8.99, 4.45, 9.71], [-6.61, 3.11, 11.08], [-5.11, 4.32, 11.44], [-5.98, 1.65, 11.67], [-7.33, 3.23, 11.76], [-5.63, 0.94, 12.27], [-8.67, 3.47, 12.74], [-6.97, 0.7, 13.25], [-8.32, 4.18, 13.34], [-9.19, 1.8, 13.57], [-7.69, 0.58, 13.93], [-5.31, 1.95, 15.3], [-6.8, 0.73, 15.66], [-5.93, 3.4, 15.89], [-9.35, 1.83, 15.98], [-6.29, 4.12, 16.49], [-8.01, 1.59, 16.96], [-4.94, 4.36, 17.47], [-8.36, 0.88, 17.56], [-7.49, 3.26, 17.79], [-8.99, 4.48, 18.15], [-6.6, 3.11, 19.52], [-5.11, 4.33, 19.88], [-5.98, 1.65, 20.11], [-7.33, 3.23, 20.2], [-5.63, 0.94, 20.71], [-8.67, 3.47, 21.18], [-6.99, 0.73, 21.65], [-8.32, 4.19, 21.77], [-9.22, 1.81, 22.02], [-7.72, 0.6, 22.31], [-5.33, 1.84, 23.7], [-6.81, 0.63, 24.03], [-6.06, 3.24, 24.17], [-9.39, 1.62, 24.43], [-6.55, 3.92, 24.7], [-7.99, 1.36, 25.46], [-5.27, 4.45, 25.97], [-8.06, 0.68, 26.19], [-7.7, 3.11, 26.0], [-8.0, 4.44, 27.23], [-0.65, 2.11, 6.73], [-1.64, 0.79, 7.54], [-1.14, 3.34, 7.41], [-4.51, 2.0, 7.05], [-1.52, 4.07, 8.05], [-3.15, 1.56, 8.46], [-0.18, 4.26, 9.05], [-3.58, 0.88, 9.02], [-2.74, 3.24, 9.34], [-4.23, 4.45, 9.71], [-1.85, 3.11, 11.08], [-0.34, 4.32, 11.44], [-1.21, 1.65, 11.67], [-2.56, 3.23, 11.76], [-0.86, 0.94, 12.27], [-3.9, 3.47, 12.74], [-2.2, 0.7, 13.25], [-3.55, 4.18, 13.34], [-4.42, 1.8, 13.57], [-2.93, 0.58, 13.93], [-0.54, 1.95, 15.3], [-2.04, 0.73, 15.66], [-1.17, 3.4, 15.89], [-4.59, 1.83, 15.98], [-1.52, 4.12, 16.49], [-3.25, 1.59, 16.96], [-0.18, 4.36, 17.47], [-3.6, 0.88, 17.56], [-2.73, 3.26, 17.79], [-4.22, 4.48, 18.15], [-1.84, 3.11, 19.52], [-0.34, 4.33, 19.88], [-1.22, 1.65, 20.11], [-2.56, 3.23, 20.2], [-0.86, 0.94, 20.71], [-3.9, 3.47, 21.18], [-2.18, 0.69, 21.77], [-3.55, 4.16, 21.8], [-4.39, 1.77, 22.0], [-2.9, 0.58, 22.44], [-0.56, 1.97, 23.81], [-2.07, 0.78, 24.24], [-1.23, 3.5, 24.54], [-4.63, 1.77, 24.4], [-1.63, 4.18, 25.12], [-3.38, 1.64, 25.42], [-0.06, 4.26, 26.48], [-3.82, 0.94, 26.0], [-3.16, 3.44, 26.11], [-4.53, 4.64, 26.57], [-10.18, 2.11, 6.73], [-11.17, 0.79, 7.54], [-10.67, 3.34, 7.41], [-14.04, 2.0, 7.05], [-11.05, 4.07, 8.05], [-12.69, 1.56, 8.46], [-9.71, 4.26, 9.05], [-13.11, 0.88, 9.02], [-12.27, 3.24, 9.34], [-13.76, 4.45, 9.71], [-11.38, 3.11, 11.08], [-9.87, 4.32, 11.44], [-10.74, 1.65, 11.67], [-12.09, 3.23, 11.76], [-10.39, 0.94, 12.27], [-13.43, 3.47, 12.74], [-11.73, 0.7, 13.25], [-13.08, 4.18, 13.34], [-13.95, 1.8, 13.57], [-12.46, 0.58, 13.93], [-10.07, 1.95, 15.3], [-11.57, 0.73, 15.66], [-10.7, 3.4, 15.89], [-14.12, 1.83, 15.98], [-11.05, 4.12, 16.49], [-12.78, 1.59, 16.96], [-9.71, 4.36, 17.47], [-13.13, 0.88, 17.56], [-12.26, 3.26, 17.79], [-13.75, 4.48, 18.15], [-11.37, 3.11, 19.52], [-9.87, 4.33, 19.88], [-10.75, 1.65, 20.11], [-12.09, 3.23, 20.2], [-10.39, 0.94, 20.71], [-13.43, 3.47, 21.18], [-11.79, 0.74, 21.74], [-13.1, 4.18, 21.79], [-14.01, 1.82, 22.06], [-12.5, 0.61, 22.41], [-10.06, 1.86, 23.76], [-11.61, 0.7, 24.15], [-10.68, 3.41, 24.34], [-14.14, 1.83, 24.48], [-11.08, 4.1, 24.9], [-12.72, 1.57, 25.52], [-8.92, 4.42, 27.52], [-13.01, 0.88, 26.17], [-12.19, 3.29, 26.25], [-13.54, 4.42, 26.99], [-0.14, 3.49, 47.03], [-5.22, 0.25, 46.07], [-1.06, 0.72, 45.76], [-3.28, 1.93, 45.1], [-13.99, 4.4, 45.4], [-5.71, 2.85, 44.77], [-1.13, 3.36, 44.41], [-3.61, 4.38, 43.87], [-6.47, 0.07, 43.58], [-1.79, 1.0, 42.91], [-4.34, 1.57, 42.56], [-6.84, 2.54, 42.15], [-3.25, 5.04, 42.05], [-2.19, 3.44, 41.58], [-4.74, 4.06, 41.19], [-0.1, 5.01, 40.73], [-2.83, 0.68, 40.26], [-5.35, 1.62, 39.8], [-0.73, 2.22, 39.43], [-3.25, 3.16, 38.92], [-6.83, 0.63, 38.92], [-5.77, 4.09, 38.42], [-1.16, 4.7, 38.05], [-3.68, 0.58, 37.58], [-6.4, 1.31, 37.12], [-1.77, 2.26, 36.65], [-4.31, 2.86, 36.28], [-6.83, 3.79, 35.78], [-3.25, 1.26, 35.78], [-2.2, 4.73, 35.27], [-4.74, 0.27, 34.9], [-0.1, 1.22, 34.44], [-2.83, 1.94, 33.97], [-5.37, 2.87, 33.46], [-0.72, 3.5, 33.13], [-3.26, 4.4, 32.68], [-6.85, 1.87, 32.62], [-5.77, 0.29, 32.13], [-1.2, 0.89, 31.81], [-3.77, 1.8, 31.22], [-6.49, 2.56, 30.79], [-1.79, 3.45, 30.52], [-4.23, 4.17, 29.94], [-6.66, 0.0, 29.48], [-3.2, 2.52, 29.48], [-2.08, 0.97, 29.05], [-4.8, 1.88, 28.53], [-2.27, 3.34, 27.92], [-7.29, 3.49, 47.03], [-12.36, 0.25, 46.07], [-8.21, 0.72, 45.76], [-10.43, 1.93, 45.1], [-6.84, 4.4, 45.4], [-12.86, 2.85, 44.77], [-8.27, 3.36, 44.41], [-10.76, 4.38, 43.87], [-13.61, 0.07, 43.58], [-8.94, 1.0, 42.91], [-11.48, 1.57, 42.56], [-13.98, 2.54, 42.15], [-10.4, 5.04, 42.05], [-9.34, 3.44, 41.58], [-11.88, 4.06, 41.19], [-7.25, 5.01, 40.73], [-9.98, 0.68, 40.26], [-12.5, 1.62, 39.8], [-7.88, 2.22, 39.43], [-10.4, 3.16, 38.92], [-13.98, 0.63, 38.92], [-12.92, 4.09, 38.42], [-8.31, 4.7, 38.05], [-10.82, 0.58, 37.58], [-13.55, 1.31, 37.12], [-8.92, 2.26, 36.65], [-11.45, 2.86, 36.28], [-13.98, 3.79, 35.78], [-10.4, 1.26, 35.78], [-9.35, 4.73, 35.27], [-11.88, 0.27, 34.9], [-7.25, 1.22, 34.44], [-9.98, 1.94, 33.97], [-12.48, 2.86, 33.44], [-7.92, 3.47, 33.05], [-10.41, 4.42, 32.63], [-14.0, 1.88, 32.64], [-12.91, 0.3, 32.14], [-8.3, 0.87, 31.72], [-10.74, 1.84, 31.19], [-13.62, 2.51, 30.8], [-9.0, 3.65, 30.04], [-11.55, 4.12, 29.99], [-14.04, 4.93, 29.57], [-10.51, 2.54, 29.37], [-9.18, 1.25, 28.76], [-12.1, 1.61, 28.66], [-10.53, 3.38, 27.55]], "relaxed_positions_A": [[-5.42, 2.11, 6.73], [-6.4, 0.79, 7.54], [-5.9, 3.34, 7.41], [-9.27, 2.0, 7.05], [-6.28, 4.07, 8.05], [-7.92, 1.56, 8.46], [-4.94, 4.26, 9.05], [-8.35, 0.88, 9.02], [-7.51, 3.24, 9.34], [-8.99, 4.45, 9.71], [-6.61, 3.11, 11.08], [-5.11, 4.32, 11.44], [-5.98, 1.65, 11.67], [-7.33, 3.23, 11.76], [-5.63, 0.94, 12.27], [-8.67, 3.47, 12.74], [-6.97, 0.7, 13.25], [-8.32, 4.18, 13.34], [-9.19, 1.8, 13.57], [-7.69, 0.58, 13.93], [-5.31, 1.95, 15.3], [-6.8, 0.73, 15.66], [-5.93, 3.4, 15.89], [-9.35, 1.83, 15.98], [-6.29, 4.12, 16.49], [-8.01, 1.59, 16.96], [-4.94, 4.36, 17.47], [-8.36, 0.88, 17.56], [-7.49, 3.26, 17.79], [-8.99, 4.48, 18.15], [-6.6, 3.11, 19.52], [-5.11, 4.33, 19.88], [-5.98, 1.65, 20.11], [-7.33, 3.23, 20.2], [-5.63, 0.94, 20.71], [-8.67, 3.47, 21.18], [-6.99, 0.73, 21.64], [-8.32, 4.19, 21.76], [-9.21, 1.81, 22.0], [-7.71, 0.6, 22.3], [-5.3, 1.83, 23.69], [-6.79, 0.62, 24.0], [-6.03, 3.23, 24.16], [-9.37, 1.63, 24.42], [-6.52, 3.92, 24.68], [-7.94, 1.35, 25.45], [-5.28, 4.45, 25.99], [-8.05, 0.68, 26.17], [-7.68, 3.1, 25.96], [-8.0, 4.41, 27.22], [-0.65, 2.11, 6.73], [-1.64, 0.79, 7.54], [-1.14, 3.34, 7.41], [-4.51, 2.0, 7.05], [-1.52, 4.07, 8.05], [-3.15, 1.56, 8.46], [-0.18, 4.26, 9.05], [-3.58, 0.88, 9.02], [-2.74, 3.24, 9.34], [-4.23, 4.45, 9.71], [-1.85, 3.11, 11.08], [-0.34, 4.32, 11.44], [-1.21, 1.65, 11.67], [-2.56, 3.23, 11.76], [-0.86, 0.94, 12.27], [-3.9, 3.47, 12.74], [-2.2, 0.7, 13.25], [-3.55, 4.18, 13.34], [-4.42, 1.8, 13.57], [-2.93, 0.58, 13.93], [-0.54, 1.95, 15.3], [-2.04, 0.73, 15.66], [-1.17, 3.4, 15.89], [-4.59, 1.83, 15.98], [-1.52, 4.12, 16.49], [-3.25, 1.59, 16.96], [-0.18, 4.36, 17.47], [-3.6, 0.88, 17.56], [-2.73, 3.26, 17.79], [-4.22, 4.48, 18.15], [-1.84, 3.11, 19.52], [-0.34, 4.33, 19.88], [-1.22, 1.65, 20.11], [-2.56, 3.23, 20.2], [-0.86, 0.94, 20.71], [-3.9, 3.47, 21.18], [-2.17, 0.68, 21.79], [-3.55, 4.16, 21.79], [-4.37, 1.76, 21.98], [-2.89, 0.58, 22.45], [-0.55, 1.97, 23.81], [-2.06, 0.78, 24.24], [-1.25, 3.49, 24.57], [-4.6, 1.75, 24.39], [-1.64, 4.18, 25.14], [-3.34, 1.63, 25.47], [-0.07, 4.27, 26.45], [-3.8, 0.96, 26.05], [-3.18, 3.45, 26.1], [-4.57, 4.61, 26.63], [-10.18, 2.11, 6.73], [-11.17, 0.79, 7.54], [-10.67, 3.34, 7.41], [-14.04, 2.0, 7.05], [-11.05, 4.07, 8.05], [-12.69, 1.56, 8.46], [-9.71, 4.26, 9.05], [-13.11, 0.88, 9.02], [-12.27, 3.24, 9.34], [-13.76, 4.45, 9.71], [-11.38, 3.11, 11.08], [-9.87, 4.32, 11.44], [-10.74, 1.65, 11.67], [-12.09, 3.23, 11.76], [-10.39, 0.94, 12.27], [-13.43, 3.47, 12.74], [-11.73, 0.7, 13.25], [-13.08, 4.18, 13.34], [-13.95, 1.8, 13.57], [-12.46, 0.58, 13.93], [-10.07, 1.95, 15.3], [-11.57, 0.73, 15.66], [-10.7, 3.4, 15.89], [-14.12, 1.83, 15.98], [-11.05, 4.12, 16.49], [-12.78, 1.59, 16.96], [-9.71, 4.36, 17.47], [-13.13, 0.88, 17.56], [-12.26, 3.26, 17.79], [-13.75, 4.48, 18.15], [-11.37, 3.11, 19.52], [-9.87, 4.33, 19.88], [-10.75, 1.65, 20.11], [-12.09, 3.23, 20.2], [-10.39, 0.94, 20.71], [-13.43, 3.47, 21.18], [-11.78, 0.73, 21.73], [-13.1, 4.18, 21.78], [-14.0, 1.82, 22.05], [-12.49, 0.62, 22.4], [-10.05, 1.88, 23.76], [-11.59, 0.71, 24.13], [-10.65, 3.42, 24.34], [-14.13, 1.84, 24.47], [-11.03, 4.12, 24.91], [-12.69, 1.57, 25.52], [-8.94, 4.37, 27.48], [-12.99, 0.89, 26.17], [-12.19, 3.3, 26.21], [-13.55, 4.4, 26.96], [-0.14, 3.5, 46.98], [-5.22, 0.26, 46.03], [-1.06, 0.73, 45.72], [-3.28, 1.94, 45.06], [-13.99, 4.41, 45.35], [-5.71, 2.86, 44.73], [-1.13, 3.37, 44.37], [-3.61, 4.39, 43.83], [-6.46, 0.08, 43.54], [-1.79, 1.01, 42.86], [-4.34, 1.57, 42.51], [-6.83, 2.55, 42.11], [-3.25, 5.05, 42.0], [-2.19, 3.45, 41.54], [-4.73, 4.07, 41.15], [-0.1, 5.02, 40.68], [-2.83, 0.69, 40.22], [-5.35, 1.63, 39.75], [-0.73, 2.23, 39.38], [-3.25, 3.17, 38.88], [-6.83, 0.64, 38.88], [-5.77, 4.1, 38.37], [-1.16, 4.71, 38.0], [-3.68, 0.59, 37.54], [-6.4, 1.32, 37.07], [-1.77, 2.27, 36.61], [-4.31, 2.86, 36.24], [-6.83, 3.8, 35.73], [-3.25, 1.27, 35.73], [-2.2, 4.73, 35.23], [-4.73, 0.28, 34.86], [-0.1, 1.23, 34.4], [-2.83, 1.95, 33.93], [-5.37, 2.88, 33.44], [-0.72, 3.5, 33.11], [-3.26, 4.42, 32.61], [-6.85, 1.88, 32.58], [-5.77, 0.29, 32.11], [-1.19, 0.89, 31.79], [-3.76, 1.81, 31.22], [-6.48, 2.58, 30.76], [-1.78, 3.44, 30.53], [-4.22, 4.17, 29.96], [-6.66, -0.02, 29.42], [-3.2, 2.52, 29.48], [-2.09, 0.97, 29.07], [-4.81, 1.88, 28.55], [-2.28, 3.36, 27.94], [-7.29, 3.5, 46.98], [-12.36, 0.26, 46.03], [-8.21, 0.73, 45.72], [-10.43, 1.94, 45.06], [-6.84, 4.41, 45.35], [-12.86, 2.86, 44.73], [-8.27, 3.37, 44.37], [-10.76, 4.39, 43.83], [-13.61, 0.08, 43.54], [-8.94, 1.01, 42.86], [-11.48, 1.57, 42.51], [-13.98, 2.55, 42.11], [-10.4, 5.05, 42.0], [-9.34, 3.45, 41.54], [-11.88, 4.07, 41.15], [-7.25, 5.02, 40.68], [-9.98, 0.69, 40.22], [-12.5, 1.63, 39.75], [-7.88, 2.23, 39.38], [-10.4, 3.17, 38.88], [-13.97, 0.64, 38.88], [-12.92, 4.1, 38.37], [-8.31, 4.71, 38.0], [-10.82, 0.59, 37.54], [-13.55, 1.32, 37.07], [-8.92, 2.27, 36.61], [-11.45, 2.86, 36.24], [-13.98, 3.8, 35.73], [-10.4, 1.27, 35.73], [-9.35, 4.73, 35.23], [-11.88, 0.28, 34.86], [-7.25, 1.23, 34.4], [-9.98, 1.95, 33.93], [-12.49, 2.86, 33.41], [-7.91, 3.48, 33.04], [-10.4, 4.42, 32.55], [-14.0, 1.89, 32.59], [-12.91, 0.3, 32.12], [-8.29, 0.88, 31.7], [-10.74, 1.82, 31.19], [-13.62, 2.5, 30.76], [-9.0, 3.64, 30.06], [-11.55, 4.08, 30.01], [-14.04, 4.91, 29.51], [-10.5, 2.52, 29.37], [-9.14, 1.25, 28.79], [-12.06, 1.55, 28.69], [-10.55, 3.38, 27.57]], "largest_force_eV_per_A": 0.065}, "notes_on_the_results": {"warnings": ["The joined cell has rearranged, moving an atom of H in ZnO₂H₂ by 1.8 Å, and another search could end elsewhere."]}, "run_times": ["structure search with the learned potential PET-MAD and D3 (246 atoms): 1,214 s on 16 vCPUs (AMD EPYC).", "r²SCAN+rVV10 potentials and edges of a bulk crystal in our DFT code, 2 runs (8 to 20 atoms): 6 to 7 s each on 16 vCPUs (AMD EPYC).", "HSE06 band edges of a bulk crystal in our DFT code, 2 runs (8 to 20 atoms): 8 to 19 s each on 16 vCPUs (AMD EPYC).", "r²SCAN+rVV10 relaxation of a slab in our DFT code, 3 runs (96 to 246 atoms): 65 to 1,049 s each on 16 vCPUs (AMD EPYC).", "r²SCAN+rVV10 single point of a slab in our DFT code, 3 runs (96 to 246 atoms): 38 to 211 s each on 16 vCPUs (AMD EPYC)."]}